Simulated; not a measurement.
{"formula": "Nb3Te5", "space_group": "P1", "property": "magnetic ground state among collinear orders", "method": {"name": "r²SCAN+rVV10", "program": "dft", "known_error": "On metals with no moment on V to Ni or in an f shell in our tests, it told rightly whether a magnet has a net moment or is an antiferromagnet in 4 of 7, gave moments to 7 of 18 that have no magnetic order, and made weak magnets' moments several times too large. Its competing phases and elements may have used any of our builds. Put on one zero, their energies agreed within 0.13 meV per atom in nine of ten, but about one magnetic run in fifty ended in another state."}, "notes": ["The moments are spins alone, and a site's is that within a sphere whose radius is about 0.4 of its atom's shortest bond.", "A label such as Nb1 counts that element's sites, in the structure's order.", "The values with spin–orbit coupling rest on a further run, with no atom moved and the spins started along c. All the others leave it out.", "The polarisation is averaged over about 0.1 eV.", "r²SCAN+rVV10 can give a metal moments that are too large, or that the real one lacks, and can choose the wrong order."], "caution": "Some of these results are doubtful; see the notes after them.", "structure": {"cell": {"a": 8.837, "b": 9.911, "c": 10.347, "alpha": 94.05, "beta": 95.38, "gamma": 113.28}, "sites": [["Nb", "1a", 0, 0, 0], ["Nb", "1a", 0.035, 0.9002, 0.5055], ["Nb", "1a", 0.147, 0.3136, 0.6081], ["Nb", "1a", 0.2315, 0.7083, 0.7033], ["Nb", "1a", 0.329, 0.1031, 0.8097], ["Nb", "1a", 0.4297, 0.5056, 0.8957], ["Nb", "1a", 0.5537, 0.9185, 0.0061], ["Nb", "1a", 0.6118, 0.4056, 0.5789], ["Nb", "1a", 0.638, 0.3048, 0.1037], ["Nb", "1a", 0.7486, 0.7191, 0.1976], ["Nb", "1a", 0.8411, 0.1046, 0.2913], ["Nb", "1a", 0.9361, 0.5126, 0.4073], ["Te", "1a", 0.0578, 0.9624, 0.2523], ["Te", "1a", 0.0978, 0.4553, 0.8339], ["Te", "1a", 0.1383, 0.3631, 0.3416], ["Te", "1a", 0.2096, 0.8524, 0.9397], ["Te", "1a", 0.2391, 0.7576, 0.4412], ["Te", "1a", 0.3031, 0.2604, 0.0378], ["Te", "1a", 0.3312, 0.1467, 0.5448], ["Te", "1a", 0.4119, 0.6625, 0.1298], ["Te", "1a", 0.4345, 0.5722, 0.6361], ["Te", "1a", 0.5063, 0.055, 0.2351], ["Te", "1a", 0.5343, 0.962, 0.7411], ["Te", "1a", 0.6047, 0.4632, 0.3227], ["Te", "1a", 0.6313, 0.3539, 0.842], ["Te", "1a", 0.7035, 0.8567, 0.4269], ["Te", "1a", 0.7294, 0.7465, 0.9276], ["Te", "1a", 0.8116, 0.2525, 0.526], ["Te", "1a", 0.8453, 0.1813, 0.0341], ["Te", "1a", 0.9021, 0.6595, 0.6406], ["Te", "1a", 0.9412, 0.5622, 0.1429], ["Te", "1a", 0.9969, 0.0554, 0.7318]], "relaxed_in": "r²SCAN+rVV10", "starting_structure": "a guess, made by putting other elements into another crystal's structure, and relaxing or resizing it with learned potentials"}, "values": {"magnetic_order": "ferromagnetic", "kind_of_order_is_decided_in_this_method": false, "net_moment_μB_per_formula_unit": 0.27, "magnetisation_T": 0.015, "site_moments_μB": {"Nb1": 0.1, "Nb2": -0.05, "Nb3": -0.08, "Nb5": 0.04, "Nb8": 1.01, "Nb11": -0.05, "Nb12": -0.05}, "spin_polarisation_at_fermi_level_percent": 24, "with_spin_orbit": {"sizes_of_spin_moments_μB": {"Nb": {"from": 0.0, "to": 1.01}}, "net_spin_moment_μB_per_formula_unit": 0.27}, "without_it_on_the_same_k_points": {"sizes_of_spin_moments_μB": {"Nb": {"from": 0.0, "to": 1.0}}, "net_spin_moment_μB_per_formula_unit": 0.27}, "list_of_orders": [{"order": "spins opposed in none of the Nb8–Nb8 pairs at 8.84 Å, all at 9.91 Å and none at 10.35 Å", "energy_meV_per_magnetic_atom": -1.1}, {"order": "spins opposed in none of the Nb8–Nb8 pairs at 8.84 Å, all at 9.91 Å and all at 10.35 Å", "energy_meV_per_magnetic_atom": -0.6}, {"order": "spins opposed in all of the Nb8–Nb8 pairs at 8.84 Å, none at 9.91 Å and none at 10.35 Å", "energy_meV_per_magnetic_atom": -0.1}, {"order": "parallel spins", "energy_meV_per_magnetic_atom": 0}]}, "ground_state": {"method": "r²SCAN+rVV10", "program": "dft", "energy_above_hull_meV_per_atom": 45}, "notes_on_the_results": {"notes": ["By their coarse meshes of k-points, the list's energies can be several meV off.", "The magnetic order is undecided, since the lowest states are too close to rank with confidence. The values are for one of them.", "No state is clearly lower than this one, of those found from nine collinear starts. The list's distances and energies, per magnetic atom, are from rougher runs with fewer k-points, on the structure relaxed from parallel spins. With the full k-points, and relaxed only where that promised a gain, the best other state lies 0.6 meV per magnetic atom lower. That is so slight that parallel spins are shown by convention. The list leaves out further states, from +1.2 up. The atoms that count as magnetic here are 1/12 of the Nb."]}}